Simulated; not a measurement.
{"material": "Fm-3m TiC(100) on P4₂/mnm TiO₂(100)", "family": "metals on semiconductors and insulators", "design": {"substrate": "TiO2", "film": "TiC", "fit": 1}, "method": "One abrupt interface between two stoichiometric slabs in vacuum, at 0 K, with the film strained to the substrate. Indices are on the axes of each space group's standard setting. Each crystal was relaxed beforehand in r²SCAN+rVV10 in VASP. The learned potential PET-MAD ranked its faces and endings, and with D3 chose the arrangement, and but for magnetic metals and some other magnets set the film's thinning and inner displacements and each slab's far face, which DFT holds as they are. r²SCAN+rVV10 in our DFT code (PAW, 480 eV, dipole correction) relaxed up to 6 Å on each side of the interface, and the same atoms of each slab alone, for up to three pairs of endings. The values are those of the pair with the highest work of separation less the cost of its two cuts, which is the potential's less what the bare slabs gain in DFT. Band edges are those of the unstrained bulk crystals in HSE06, plus any spin–orbit shift from r²SCAN in VASP, lined up by the atoms' potentials in each slab's middle, and followed to the interface along any field there.", "check_against_measurements": {"summary": "The barriers were compared with published measurements on 249 pairs, whatever face was measured and with a pair's two barriers related by its measured gap, and were 0.45 eV off for electrons and 0.53 for holes (root mean square), with the largest misses on wide gaps. Their differences between two substrates under one metal beat predicting none, though for electrons only narrowly without the gaps of over 5 eV, but those between two metals on one substrate didn't: they were 0.44 eV off against 0.38, though 70% of those measured at 0.2 eV or more had the right sign. The works were compared with those of 62 pairs, mostly from liquid drops on ceramics or glass and then raised by 28% (the median by which the solid metals' calculated surface energies exceed their liquids' measured surface tensions), and were 0.76 J/m² too high on average, most of all on nitrides, SiC and diamond, and their differences were worse than predicting none (1.04 against 0.54 J/m²). The dipole is unchecked. Where two metals' barriers were calculated to differ by 0.65 eV or more, the measured difference was typically a third of that, so a ranking of metals is the calculation's, and may not hold in real contacts. The 25 electron barriers that were calculated at 0.6 eV or less, with 1.5 eV or more for holes, were 0.5 eV too low on average. About a fifth of the library was added after this comparison: most of its magnets, ordered alloys and semimetals, every crystal of over 24 atoms, and those with Pr, Nd or a noble gas. Eleven electron barriers with those metals, seven of them Cr's, were then 0.77 eV off, or 0.43 without Cr on BN, which was 2.2 eV too low. Three more were stopped unfinished.", "properties": {"electron barrier": {"bar": "missed, with an error in a change of substrate of 0.63 eV, against a bar of 0.40 and 1.31 for predicting no change", "least_change_taken_as_resolved": "0.65 eV"}, "hole barrier": {"bar": "missed, with an error in a change of substrate of 0.80 eV, against a bar of 0.40 and 1.71 for predicting no change", "least_change_taken_as_resolved": "0.8 eV"}}, "failed": {"a barrier's change between two metals on one substrate": "an error of 0.44 eV, against a bar of 0.40 and 0.38 for predicting no change", "work of separation": "an error in a change of 1.04 J/m², against a bar of 0.45 and 0.54 for predicting no change"}}, "warnings": ["Nothing tests how far the two crystals would react in time, or whether this interface could be grown. Other faces, endings or oxygen contents can give very different values."], "caution": "Some of these results are doubtful; see the notes after them.", "substrate": {"formula": "TiO2", "space_group": "P4_2/mnm", "lattice_lengths_A": [4.587, 4.587, 2.957], "face": "(100)", "cells_in_the_ending": 1, "outer_planes_before_relaxing": "O, Ti at 0.9 Å, O at 1.8 Å, O at 2.3 Å", "on_the_relaxed_bare_face": "each element's outermost atom lies at a depth of 0.0 Å for O and 1.0 Å for Ti", "hse06_gap_eV": 3.37, "r2scan_rvv10_gap_without_spin_orbit_coupling_eV": 2.21, "spin_orbit_coupling_included": false, "bare_ionisation_energy_eV": 8.38, "bare_electron_affinity_eV": 5.0}, "film": {"formula": "TiC", "space_group": "Fm-3m", "lattice_lengths_A": [4.326, 4.326, 4.326], "face": "(100)", "cells_in_the_ending": 1, "outer_planes_before_relaxing": "TiC, TiC at 2.2 Å", "on_the_relaxed_bare_face": "each element's outermost atom lies at a depth of 0.0 Å for C and 0.1 Å for Ti", "note": "The lattice lengths are the unstrained crystal's, and the bare levels the strained film's.", "bare_work_function_eV": 4.52}, "fit": "3 cells of TiC(100) on 2 of TiO₂(100), with [011] along [001], in 27.1 Å² and 84 atoms; the film is strained by +0.0% and −3.3% in the plane and +1.0% along its normal", "values": {"electron_barrier_eV": 0.74, "hole_barrier_eV": 2.63, "work_of_separation_J_per_m2": 1.1, "shortest_distance_across_A": 1.98, "interface_dipole_eV": -1.22}, "standard_errors": {}, "definitions": {"electron_barrier_eV": "The substrate's conduction edge less the Fermi level.", "hole_barrier_eV": "The Fermi level less the substrate's valence edge.", "work_of_separation_J_per_m2": "The energy to part the interface into two relaxed slabs, with the film still strained.", "shortest_distance_across_A": "The shortest distance between an atom of the substrate and one of the film.", "interface_dipole_eV": "How far joining raises the film's levels against the substrate's, from where a common vacuum level puts them."}, "search": ["the learned potential PET-MAD, with D3's dispersion, relaxed 32 placings, and has a work of separation of 1.35 J/m² for this one", "TiO₂ ends, before relaxing and in one cell of its face, in O, Ti at 0.9 Å, O at 1.8 Å, O at 2.3 Å", "TiC ends, before relaxing and in one cell of its face, in TiC, TiC at 2.2 Å"], "other_endings": [], "bonding": "shortest distance across 1.98 Å (Ti–O, the film's atom first); contacts within 1.17 times their covalent radii and 0.7 Å of both atoms' shortest: Ti–O 7.4 per nm² at 1.98–2.03 Å, C–Ti 3.7 per nm² at 2.33 Å", "structure": {"cell_A": [[2.957, 0.0, 0.0], [0.0, 9.175, 0.0], [0.0, 0.0, 44.8]], "symbols": "O Ti O O Ti O O Ti O O Ti O O Ti O O Ti O O Ti O O Ti O O Ti O O Ti O O Ti O O Ti O O Ti O O Ti O O Ti O O Ti O Ti C Ti C Ti C Ti C Ti C Ti C Ti C Ti C Ti C Ti C Ti C Ti C Ti C Ti C Ti C Ti C Ti C Ti C", "substrate_atoms": 48, "positions_from_the_learned_potential_A": [[2.96, 1.71, 7.11], [1.48, 2.21, 8.08], [0.0, 3.41, 8.87], [1.48, 1.0, 9.45], [2.95, 9.14, 10.33], [1.48, 3.74, 11.22], [0.0, 1.45, 11.73], [1.48, 2.29, 12.64], [0.0, 3.19, 13.54], [1.48, 0.9, 14.03], [0.0, 0.0, 14.93], [1.48, 3.69, 15.83], [0.0, 1.4, 16.33], [1.48, 2.29, 17.23], [0.0, 3.19, 18.12], [1.48, 0.9, 18.62], [0.0, 0.0, 19.52], [1.48, 3.72, 20.36], [0.0, 1.42, 20.88], [1.55, 2.39, 21.76], [0.01, 3.34, 22.58], [1.48, 1.07, 23.14], [2.96, 0.04, 23.89], [1.49, 3.22, 24.72], [2.96, 6.3, 7.11], [1.48, 6.8, 8.08], [0.0, 8.0, 8.87], [1.48, 5.59, 9.45], [2.95, 4.55, 10.33], [1.48, 8.33, 11.22], [0.0, 6.04, 11.73], [1.48, 6.88, 12.64], [0.0, 7.78, 13.54], [1.48, 5.49, 14.03], [0.0, 4.59, 14.93], [1.48, 8.28, 15.83], [0.0, 5.98, 16.33], [1.48, 6.88, 17.23], [0.0, 7.78, 18.12], [1.48, 5.49, 18.62], [0.0, 4.59, 19.52], [1.48, 8.21, 20.48], [2.96, 5.91, 21.09], [1.48, 6.82, 21.87], [2.96, 7.81, 22.74], [1.48, 5.58, 23.64], [0.01, 4.39, 24.29], [1.48, 8.61, 24.89], [0.01, 7.58, 37.58], [1.49, 9.11, 37.69], [1.49, 9.11, 35.48], [0.01, 7.58, 35.5], [0.01, 7.58, 33.32], [1.49, 9.11, 33.33], [1.49, 9.12, 31.15], [0.01, 7.58, 31.16], [0.01, 7.59, 29.02], [1.49, 9.12, 29.0], [1.49, 9.09, 26.85], [0.01, 7.55, 26.92], [0.01, 4.52, 37.58], [1.49, 6.05, 37.69], [1.49, 6.05, 35.48], [0.01, 4.52, 35.5], [0.01, 4.52, 33.32], [1.49, 6.05, 33.33], [1.49, 6.04, 31.14], [0.01, 4.52, 31.13], [0.01, 4.51, 28.93], [1.49, 6.03, 28.97], [1.48, 6.11, 26.88], [0.01, 4.58, 26.63], [0.01, 1.47, 37.58], [1.49, 2.99, 37.69], [1.49, 3.0, 35.48], [0.01, 1.46, 35.5], [0.01, 1.47, 33.32], [1.49, 2.99, 33.33], [1.49, 3.0, 31.13], [0.01, 1.47, 31.14], [0.01, 1.48, 28.96], [1.49, 3.01, 28.93], [1.49, 2.97, 26.67], [0.01, 1.44, 26.75]], "relaxed_positions_A": [[2.96, 1.71, 7.11], [1.48, 2.21, 8.08], [0.0, 3.41, 8.87], [1.48, 1.0, 9.45], [2.95, 9.14, 10.33], [1.48, 3.74, 11.22], [0.0, 1.45, 11.73], [1.48, 2.29, 12.64], [0.0, 3.19, 13.54], [1.48, 0.9, 14.03], [0.0, 0.0, 14.93], [1.48, 3.69, 15.83], [0.0, 1.4, 16.33], [1.48, 2.29, 17.23], [0.0, 3.19, 18.12], [1.48, 0.9, 18.62], [0.0, 0.0, 19.52], [1.48, 3.72, 20.34], [0.0, 1.42, 20.86], [1.54, 2.37, 21.76], [0.01, 3.34, 22.56], [1.48, 1.08, 23.15], [2.96, 0.04, 23.92], [1.48, 3.28, 24.69], [2.96, 6.3, 7.11], [1.48, 6.8, 8.08], [0.0, 8.0, 8.87], [1.48, 5.59, 9.45], [2.95, 4.55, 10.33], [1.48, 8.33, 11.22], [0.0, 6.04, 11.73], [1.48, 6.88, 12.64], [0.0, 7.78, 13.54], [1.48, 5.49, 14.03], [0.0, 4.59, 14.93], [1.48, 8.28, 15.83], [0.0, 5.98, 16.33], [1.48, 6.88, 17.23], [0.0, 7.78, 18.12], [1.48, 5.49, 18.62], [0.0, 4.59, 19.52], [1.48, 8.23, 20.45], [2.96, 5.92, 21.06], [1.48, 6.8, 21.9], [2.96, 7.82, 22.72], [1.48, 5.59, 23.54], [0.01, 4.4, 24.27], [1.48, 8.59, 24.88], [0.0, 7.61, 37.58], [1.48, 9.14, 37.69], [1.48, 9.14, 35.47], [0.0, 7.61, 35.49], [0.0, 7.61, 33.31], [1.48, 9.14, 33.32], [1.48, 9.15, 31.14], [0.0, 7.6, 31.15], [0.0, 7.62, 29.01], [1.48, 9.15, 28.99], [1.48, 9.12, 26.84], [0.0, 7.58, 26.92], [0.0, 4.55, 37.58], [1.48, 6.08, 37.69], [1.48, 6.08, 35.47], [0.0, 4.55, 35.49], [0.0, 4.55, 33.31], [1.48, 6.08, 33.32], [1.48, 6.07, 31.14], [0.0, 4.54, 31.12], [0.0, 4.53, 28.95], [1.48, 6.06, 28.96], [1.48, 6.13, 26.89], [0.0, 4.62, 26.59], [0.0, 1.49, 37.58], [1.48, 3.02, 37.69], [1.48, 3.02, 35.47], [0.0, 1.49, 35.49], [0.0, 1.49, 33.31], [1.48, 3.02, 33.32], [1.48, 3.02, 31.13], [0.0, 1.5, 31.13], [0.0, 1.5, 28.94], [1.48, 3.03, 28.91], [1.48, 3.02, 26.66], [0.0, 1.46, 26.71]], "largest_force_eV_per_A": 0.034}, "notes_on_the_results": {"known_limit": "Against measurements of liquid metals on crystals with a gap, this method's works of separation did worse than predicting no change. They are those of ideal, clean faces, and can be many times the measured ones, above all on diamond, SiC and nitrides. "}, "run_times": ["structure search with the learned potential PET-MAD and D3 (84 atoms): 137 s on 16 vCPUs (AMD EPYC).", "r²SCAN+rVV10 potentials and edges of a bulk crystal in our DFT code (6 atoms): 4 s on 16 vCPUs (AMD EPYC).", "HSE06 band edges of a bulk crystal in our DFT code (6 atoms): 6 s on 16 vCPUs (AMD EPYC).", "r²SCAN+rVV10 relaxation of a slab in our DFT code, 3 runs (36 to 84 atoms): 24 to 160 s each on 16 vCPUs (AMD EPYC, Intel Xeon).", "r²SCAN+rVV10 single point of a slab in our DFT code, 3 runs (36 to 84 atoms): 35 to 169 s each on 16 vCPUs (Intel Xeon)."]}